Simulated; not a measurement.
{"formula": "MnAsO2At", "space_group": "P2_1/m", "property": "effective masses", "method": {"name": "r²SCAN without spin–orbit coupling or phonons, as the bare bands' conductivity masses, averaged over each edge's carriers at 300 K", "program": "The DFT code and BoltzTraP2 26.3.1", "known_error": "We have no test on magnets or on bands as narrow as its electrons', whose masses depend strongly on the functional, and whose real carriers often hop as small polarons."}, "notes": ["A carrier's mass is the harmonic mean over directions.", "The distance to the next band is the least at one k-point, among the states within 0.1 eV of the edge.", "Spin–orbit coupling on its heavy atoms can change the masses markedly.", "The moments are held in their order, which a real crystal may have lost at 300 K. Another order, even of nearly the same energy, can halve or double a heavy mass.", "The remaining notes are on the crystal's structure and ground state.", "Nearly all the compounds of At from which the hull is built are copies of like elements' compounds, so a missing competing phase is likelier than usual.", "Spin–orbit coupling, left out unless a result names it, is strong in At. In our r²SCAN tests it raised four astatides' formation energies by 0.2 eV per At atom, lowered KAtF₄'s by as much, and narrowed the astatides' gaps by up to 0.9 eV.", "With spin–orbit coupling a gap in r²SCAN is usually too narrow, so it needn't be nearer the real one than the gap without.", "r²SCAN can choose the wrong magnetic order, or give one to a crystal that really has none."], "caution": "The crystal's structure or ground state is in some doubt; see the notes after the results.", "values": {"electron_mass_mₑ": 4.2, "electron_masses_by_direction_mₑ": {"at 4° from c": 2.8, "along b": 3.3, "at 4° from the normal to the bc plane": 17}, "electron_density_of_states_mass_mₑ": 6.0, "effective_density_of_conduction_states_at_300_K_per_cm3": 3.7e+20, "distance_to_the_next_conduction_band_of_its_spin_eV": 0.03, "hole_mass_mₑ": 0.73, "hole_masses_by_direction_mₑ": {"along b": 0.28, "along c": 2.0, "normal to the bc plane": 18}, "hole_density_of_states_mass_mₑ": 1.4, "effective_density_of_valence_states_at_300_K_per_cm3": 4.1e+19, "distance_to_the_next_valence_band_of_its_spin_eV": 0.03}, "structure": {"cell": {"a": 6.964, "b": 3.957, "c": 7.05, "beta": 104.56}, "sites": [["Mn", "2e", 0.1627, 0.25, 0.4279], ["As", "2e", 0.1243, 0.25, 0.9021], ["O", "2e", 0.9667, 0.25, 0.654], ["O", "2e", 0.9671, 0.25, 0.0847], ["At", "2e", 0.5539, 0.25, 0.2808]], "relaxed_in": "r²SCAN", "starting_structure": "a guess, made by putting other elements into another crystal's structure, with its cell estimated from like compounds, by learned potentials and a fit to DFT's volumes"}, "ground_state": {"method": "r²SCAN", "program": "dft", "energy_above_hull_meV_per_atom": 167, "magnetic_order": "antiferromagnetic"}, "notes_on_the_results": {"notes": ["The magnetic cell is twice as large as the crystal's primitive cell. That folds the bands, so the next band can be the same one, brought from another wavevector.", "The remaining notes are on the crystal's structure and ground state.", "A non-collinear magnetic order, of which none was calculated, is likely to be lower.", "The ground state's band edges weren't searched for again with spin–orbit coupling, so its gap with that may be too wide.", "Without a U, the gap in r²SCAN of a compound with moments on an open d shell can be several times too narrow."]}, "run_times": {"this_property": ["r²SCAN single point with band energies, 7 runs (20 atoms, 120 k-points, spin-polarised): from 58 s (bands at 1 k-point) to 4.3 min (bands at 320 k-points) on 16 vCPUs, summing to 15 min.", "BoltzTraP2, band interpolation and Boltzmann transport (20 atoms, 16 bands, 798 irreducible k-points): 38 s on 4 vCPUs (AMD EPYC).", "Together these used 3.9 vCPU-hours."]}}